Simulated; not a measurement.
{"formula": "Mn3C", "space_group": "P6_322", "property": "plasma frequency and Fermi velocity", "method": {"name": "r²SCAN", "program": "The DFT code and BoltzTraP2 26.3.1", "known_error": "In our tests on 28 metals, its plasma frequencies missed the measured ones by 13% in the median and were mostly too high, most of all in the magnets Fe and FeSn, at 1.7 and 2.6 times the measured."}, "notes": ["BoltzTraP2 interpolated the bands from 1254 irreducible k-points. The sums over the Fermi surface are at 300 K, without spin–orbit coupling, averaged over magnetic domains. The plasma frequency is Drude's, unscreened. All electrons are taken to have one mean free path λ, which isn't calculated. Correlations that make electrons heavier are left out.", "These are the figures of the magnetic order that is given, and can change much with that order.", "The remaining notes are on the crystal's structure and ground state.", "r²SCAN can give a metal moments that are too large, or that the real one lacks, and can choose the wrong order."], "caution": "The crystal's structure or ground state is in some doubt; see the notes after the results.", "values": {"plasma_frequency_eV": 1.89, "rms_fermi_velocity_1e5_m_per_s": 1.48, "resistivity_times_mean_free_path_1e-16_ohm_m2": 22.1, "lowest_plasma_frequency_eV": 1.78, "highest_plasma_frequency_eV": 2.11, "resistivity_times_mean_free_path_along_best_axis_1e-16_ohm_m2": 18.0, "resistivity_times_mean_free_path_along_worst_axis_1e-16_ohm_m2": 24.9}, "structure": {"cell": {"a": 4.903, "c": 4.511}, "sites": [["Mn", "6g", 0.3278, 0, 0], ["C", "2c", "1/3", "2/3", 0.25]], "relaxed_in": "r²SCAN", "starting_structure": "a guess, made by putting other elements into another crystal's structure, and relaxing or resizing it with learned potentials"}, "ground_state": {"method": "r²SCAN", "program": "dft", "energy_above_hull_meV_per_atom": 60, "magnetic_order": "antiferromagnetic"}, "notes_on_the_results": {"notes": ["The plasma frequency is 1.78 eV in the ab plane and 2.11 along c, with a root mean square of 1.89. On their own k-mesh, these sums have 0.74 states per eV and atom at the Fermi level.", "The resistivity times λ is 24.9 × 10⁻¹⁶ Ω m² in the ab plane and 18.0 along c, with a harmonic mean of 22.1.", "The remaining notes are on the crystal's structure and ground state.", "In its magnetic order, a distortion strains the crystal by up to 1.7% and shifts atoms by up to 0.08 Å, which is averaged out in the structure that is given."]}, "run_times": {"this_property": ["r²SCAN single point with band energies, 9 runs (16 atoms, 550 k-points, spin-polarised): from 34 s (bands at 80 k-points) to 1.7 min (bands at 418 k-points) on 16 vCPUs (AMD EPYC), summing to 12 min.", "BoltzTraP2, band interpolation and Boltzmann transport, 4 runs (16 atoms, 16 bands): from 7 s (80 irreducible k-points) to 15 s (1,254 irreducible k-points) on 4 vCPUs (AMD EPYC), summing to 38 s.", "Together these used 3.2 vCPU-hours."]}}